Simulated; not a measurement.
{"formula": "TlRaIO6", "space_group": "P312", "property": "effective masses", "method": {"name": "r²SCAN without spin–orbit coupling or phonons, as the bare bands' conductivity masses, averaged over each edge's carriers at 300 K", "program": "The DFT code and BoltzTraP2 26.3.1"}, "notes": ["A carrier's mass is the harmonic mean over directions.", "The distance to the next band is the least at one k-point, among the states within 0.1 eV of the edge.", "Spin–orbit coupling on its heavy atoms can change the masses markedly.", "Coordinates of k are in the reciprocal axes of the conventional cell.", "The remaining notes are on the crystal's structure and ground state.", "Nearly all the compounds of Ra from which the hull is built are copies of like elements' compounds, so a missing competing phase is likelier than usual.", "The gap in r²SCAN is typically 20 to 30% too narrow, by our tests."], "caution": "Some of these results are doubtful; see the notes after them.", "values": {"electron_mass_mₑ": 0.45, "electron_masses_by_direction_mₑ": {"in the ab plane": 0.4, "along c": 0.56}, "electron_density_of_states_mass_mₑ": 0.44, "effective_density_of_conduction_states_at_300_K_per_cm3": 7.3e+18, "conduction_bottom_at": "Γ", "distance_to_the_next_conduction_band_eV": 2.46, "hole_mass_mₑ": 8.7, "hole_masses_by_direction_mₑ": {"in the ab plane": 9.3, "along c": 7.7}, "hole_density_of_states_mass_mₑ": 22, "effective_density_of_valence_states_at_300_K_per_cm3": 2.5e+21, "valence_top_at": "near k = (0.34, 0.32, 0.28)", "distance_to_the_next_valence_band_eV": 0.0}, "structure": {"cell": {"a": 5.593, "c": 5.794}, "sites": [["Tl", "1a", 0, 0, 0], ["Ra", "1d", "1/3", "2/3", 0.5], ["I", "1e", "2/3", "1/3", 0], ["O", "6l", 0.3819, 0.0691, 0.8091]], "relaxed_in": "r²SCAN", "starting_structure": "a guess, made by putting other elements into another crystal's structure, with its cell estimated from like compounds, by learned potentials and a fit to DFT's volumes"}, "ground_state": {"method": "r²SCAN", "program": "dft", "energy_above_hull_meV_per_atom": 0, "magnetic_order": "none"}, "notes_on_the_results": {"notes": ["HSE06 puts the valence top near k = (0.12, 0, 0), so the holes' masses may differ from these."], "on_the_method": {"known_error": "We have no test on bands as narrow as its holes', whose masses depend strongly on the functional, and whose real carriers often hop as small polarons, while in our tests the electrons' masses of 12 semiconductors were 8% off HSE06's."}}, "run_times": {"this_property": ["r²SCAN single point with band energies, 3 runs (9 atoms, 4×4×4 k-mesh): from 11 s (bands at 1 k-point) to 26 s (bands at 58 k-points) on 4 vCPUs (Intel Xeon), summing to 60 s.", "r²SCAN single point with band energies, 3 runs (9 atoms, 4×4×4 k-mesh): from 27 s (bands at 278 k-points) to 35 s (bands at 320 k-points) on 16 vCPUs (Intel Xeon), summing to 94 s.", "BoltzTraP2, band interpolation and Boltzmann transport (9 atoms, 4 bands, 355 irreducible k-points): 4 s on 4 vCPUs (AMD EPYC).", "Together these used 29 vCPU-minutes."]}}